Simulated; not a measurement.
{"material": "Pnma LaBO₃(101) on P4₂/nmc HfO₂(001)", "family": "junctions of semiconductors and insulators", "design": {"substrate": "HfO2 P4_2/nmc", "film": "LaBO3", "fit": 1}, "method": "One abrupt interface between two stoichiometric slabs in vacuum, at 0 K, with the film strained to the substrate. Indices are on the axes of each space group's standard setting. Each crystal was relaxed beforehand in r²SCAN+rVV10 in VASP. The learned potential PET-MAD ranked its faces and endings, and with D3 chose the arrangement, and but for magnetic metals and some other magnets set the film's thinning and inner displacements and each slab's far face, which DFT holds as they are. r²SCAN+rVV10 in our DFT code (PAW, 480 eV, dipole correction) relaxed up to 6 Å on each side of the interface, and the same atoms of each slab alone, for up to three pairs of endings. The values are those of the pair with the highest work of separation less the cost of its two cuts, which is the potential's less what the bare slabs gain in DFT. Band edges are those of the unstrained bulk crystals in HSE06, plus any spin–orbit shift from r²SCAN in VASP, lined up by the atoms' potentials in each slab's middle, and followed to the interface along any field there.", "check_against_measurements": {"summary": "The valence offsets were compared with published measurements on 103 pairs, whatever face was measured, and the conduction offsets on 40, many of them derived from measured gaps. They were 0.91 and 0.93 eV off (root mean square). Half of the valence offsets were within 0.38 eV, but 19 missed by over 1 eV, and the worst by 3.9 eV. Sorted afterwards, those with a face that is said to be made neutral by a partly filled plane, or with a warning of a field, did no better than predicting no change, and those with a gap of over 6 eV were about 1.2 eV off. The work and the dipole are unchecked. About a fifth of the library was added after this comparison: most of its magnets, ordered alloys and semimetals, every crystal of over 24 atoms, and those with Pr, Nd or a noble gas.", "properties": {"valence offset": {"bar": "missed, with a mean error in a change of 0.92 eV, against a bar of 0.35 and 1.76 for predicting no change", "least_change_taken_as_resolved": "0.95 eV"}, "conduction offset": {"bar": "missed, with a mean error in a change of 0.70 eV, against a bar of 0.35 and 1.42 for predicting no change", "least_change_taken_as_resolved": "0.95 eV"}}}, "warnings": ["Nothing tests how far the two crystals would react in time, or whether this interface could be grown. Other faces, endings or oxygen contents can give very different values."], "caution": "Some of these results are doubtful; see the notes after them.", "substrate": {"formula": "HfO2", "space_group": "P4_2/nmc", "lattice_lengths_A": [3.564, 3.564, 5.152], "face": "(001)", "cells_in_the_ending": 1, "outer_planes_before_relaxing": "O, Hf at 1.0 Å, O at 2.1 Å, O at 2.6 Å", "on_the_relaxed_bare_face": "each element's outermost atom lies at a depth of 0.0 Å for O and 0.9 Å for Hf", "hse06_gap_eV": 6.3, "r2scan_rvv10_gap_without_spin_orbit_coupling_eV": 5.16, "spin_orbit_coupling_included": true, "bare_ionisation_energy_eV": 9.08, "bare_electron_affinity_eV": 2.77}, "film": {"formula": "LaBO3", "space_group": "Pnma", "lattice_lengths_A": [5.806, 5.108, 8.235], "face": "(101)", "cells_in_the_ending": 1, "outer_planes_before_relaxing": "O₂, LaB at 0.4 Å, LaO₂ at 0.9 Å, BO at 1.2 Å", "on_the_relaxed_bare_face": "each element's outermost atom lies at a depth of 0.0 Å for O, 0.3 Å for B and 0.5 Å for La", "note": "The lattice lengths are the unstrained crystal's, and the bare levels the strained film's.", "hse06_gap_eV": 6.73, "r2scan_rvv10_gap_without_spin_orbit_coupling_eV": 5.33, "spin_orbit_coupling_included": true, "bare_ionisation_energy_eV": 6.78, "bare_electron_affinity_eV": 0.05}, "fit": "1 cell of LaBO₃(101) on 4 of HfO₂(001), with [010] along [110], in 50.8 Å² and 164 atoms; the film is strained by +0.1% and −1.3% in the plane and +0.8% along its normal", "values": {"valence_offset_eV": 0.76, "conduction_offset_eV": 1.19, "work_of_separation_J_per_m2": 1.59, "shortest_distance_across_A": 1.54, "interface_dipole_eV": -1.54, "alignment": "staggered (type II), with the lower conduction edge in HfO₂ and the higher valence edge in LaBO₃"}, "standard_errors": {}, "definitions": {"valence_offset_eV": "The film's valence edge less the substrate's.", "conduction_offset_eV": "The film's conduction edge less the substrate's.", "work_of_separation_J_per_m2": "The energy to part the interface into two relaxed slabs, with the film still strained.", "shortest_distance_across_A": "The shortest distance between an atom of the substrate and one of the film.", "interface_dipole_eV": "How far joining raises the film's levels against the substrate's, from where a common vacuum level puts them."}, "search": ["the learned potential PET-MAD, with D3's dispersion, relaxed 32 placings, and has a work of separation of 1.59 J/m² for this one", "HfO₂ ends, before relaxing and in one cell of its face, in O, Hf at 1.0 Å, O at 2.1 Å, O at 2.6 Å", "LaBO₃ ends, before relaxing and in one cell of its face, in O₂, LaB at 0.4 Å, LaO₂ at 0.9 Å, BO at 1.2 Å"], "other_endings": [], "bonding": "shortest distance across 1.54 Å (B–O, the film's atom first); contacts within 1.17 times their covalent radii and 0.7 Å of both atoms' shortest: B–O 2.0 per nm² at 1.54 Å, O–Hf 7.9 per nm² at 2.15–2.36 Å, La–O 5.9 per nm² at 2.47–2.84 Å", "structure": {"cell_A": [[3.564, 3.564, 0.0], [-7.128, 7.128, 0.0], [0.0, 0.0, 50.4]], "symbols": "O Hf O O Hf O O Hf O O Hf O O Hf O O Hf O O Hf O O Hf O O Hf O O Hf O O Hf O O Hf O O Hf O O Hf O O Hf O O Hf O O Hf O O Hf O O Hf O O Hf O O Hf O O Hf O O Hf O O Hf O O Hf O O Hf O O Hf O O Hf O O O La B O O La O B O O B O La O O B La O O O O La B O O La O B O O B O La O O B La O O O O La B O O La O B O O B O La O O B La O O O O La B O O La O B O O B O La O O B La O O", "substrate_atoms": 84, "positions_from_the_learned_potential_A": [[-1.81, 3.57, 6.71], [-1.8, 5.35, 7.66], [-3.59, 5.36, 8.59], [-1.8, 3.57, 9.32], [-0.02, 7.13, 10.29], [-3.57, 5.35, 11.29], [-1.78, 3.56, 11.89], [-1.78, 5.35, 12.9], [-3.56, 5.35, 13.94], [-1.78, 3.56, 14.44], [-3.56, 3.56, 15.48], [-3.56, 5.35, 16.52], [-1.78, 3.56, 17.02], [-1.78, 5.35, 18.06], [-3.55, 5.57, 19.09], [-1.87, 3.62, 19.71], [-3.53, 3.67, 20.87], [-3.34, 5.56, 21.74], [-1.93, 3.58, 22.52], [-1.7, 5.42, 23.3], [-3.38, 5.69, 24.43], [-1.81, 7.14, 6.71], [-1.8, 8.92, 7.66], [-3.59, 8.92, 8.59], [-1.8, 7.14, 9.32], [-3.59, 7.13, 10.29], [-3.57, 8.91, 11.29], [-1.78, 7.13, 11.89], [-5.35, 5.35, 12.9], [-3.56, 8.91, 13.94], [-1.78, 7.13, 14.44], [-3.56, 7.13, 15.48], [-3.56, 8.91, 16.52], [-1.78, 7.13, 17.02], [-5.35, 5.35, 18.06], [-3.56, 8.89, 19.12], [-1.69, 7.28, 19.79], [-3.62, 7.22, 20.58], [-3.39, 8.96, 21.78], [-1.35, 7.29, 22.63], [-5.12, 5.6, 23.4], [-3.2, 8.54, 24.38], [-5.37, 7.14, 6.71], [1.76, 1.79, 7.66], [-0.02, 1.79, 8.59], [-5.37, 7.14, 9.32], [3.54, 3.56, 10.29], [-0.0, 1.78, 11.29], [-5.34, 7.13, 11.89], [1.78, 1.78, 12.9], [0.0, 1.78, 13.94], [-5.35, 7.13, 14.44], [0.0, 0.0, 15.48], [0.0, 1.78, 16.52], [-5.35, 7.13, 17.02], [1.78, 1.78, 18.06], [0.0, 1.92, 19.05], [-5.41, 7.21, 19.6], [3.54, 3.55, 20.66], [-0.36, 1.75, 21.53], [-5.26, 7.27, 22.18], [-4.95, 8.93, 23.37], [0.08, 2.07, 24.18], [1.76, 3.57, 6.71], [1.76, 5.35, 7.66], [-0.02, 5.36, 8.59], [1.76, 3.57, 9.32], [-0.02, 3.56, 10.29], [-0.0, 5.35, 11.29], [1.78, 3.56, 11.89], [1.78, 5.35, 12.9], [-0.0, 5.35, 13.94], [1.78, 3.56, 14.44], [0.0, 3.56, 15.48], [-0.0, 5.35, 16.52], [1.78, 3.56, 17.02], [1.78, 5.35, 18.06], [-0.01, 5.26, 19.07], [1.84, 3.58, 19.55], [0.04, 3.55, 20.56], [0.0, 5.32, 21.65], [1.64, 3.35, 22.08], [1.77, 5.18, 23.08], [0.07, 5.13, 24.23], [0.49, 5.34, 43.69], [-1.23, 3.63, 43.68], [-0.66, 1.21, 43.2], [-0.02, 4.13, 43.34], [-3.54, 9.56, 42.83], [-5.44, 7.64, 42.86], [-3.32, 3.86, 42.55], [0.81, 3.29, 42.58], [-5.81, 6.36, 42.6], [-2.03, 6.14, 41.99], [-4.96, 5.5, 41.93], [-1.31, 5.41, 41.08], [-0.76, 1.3, 40.9], [-3.68, 7.79, 41.16], [-0.07, 5.84, 40.68], [-1.74, 4.18, 40.67], [0.09, 0.45, 40.22], [0.73, 3.38, 40.14], [-3.93, 9.92, 39.8], [-5.81, 8.02, 39.82], [-1.95, 7.71, 39.02], [-3.63, 6.04, 39.0], [-3.06, 3.59, 38.63], [-2.41, 6.5, 38.57], [1.29, 4.7, 38.14], [-0.58, 2.78, 38.17], [-5.8, 6.33, 37.84], [-1.59, 5.69, 37.83], [-1.02, 1.55, 37.77], [-4.43, 8.52, 37.16], [-0.28, 0.81, 36.88], [-3.68, 7.78, 36.28], [-3.11, 3.64, 36.21], [1.1, 3.0, 36.2], [-2.43, 8.19, 35.9], [-4.13, 6.55, 35.88], [-2.3, 2.83, 35.47], [-1.66, 5.76, 35.39], [0.81, 5.19, 35.02], [-1.07, 3.28, 35.05], [2.82, 2.95, 34.24], [1.12, 1.29, 34.21], [-5.41, 5.94, 33.87], [-4.77, 8.87, 33.79], [-1.08, 7.06, 33.36], [-2.94, 5.15, 33.38], [-1.04, 1.57, 33.06], [-3.96, 8.06, 33.05], [-3.39, 3.92, 32.98], [0.33, 3.76, 32.38], [-2.64, 3.18, 32.1], [1.08, 3.02, 31.49], [-5.48, 6.01, 31.43], [-1.27, 5.37, 31.42], [2.33, 3.43, 31.12], [0.63, 1.79, 31.09], [-4.67, 5.19, 30.71], [-4.06, 8.11, 30.56], [-1.57, 7.55, 30.25], [-3.43, 5.63, 30.32], [0.52, 5.3, 29.63], [-1.2, 3.68, 29.44], [-0.58, 1.14, 29.0], [0.06, 4.11, 29.14], [-3.55, 9.3, 28.42], [-5.35, 7.31, 28.58], [-3.43, 3.93, 28.33], [0.91, 3.27, 28.45], [-5.86, 6.14, 28.07], [-2.24, 6.14, 27.62], [-5.12, 5.42, 27.15], [-1.35, 5.32, 26.96], [-0.18, 1.15, 26.45], [-3.75, 7.48, 26.51], [-0.04, 5.67, 26.92], [-1.74, 4.1, 26.5], [0.08, 0.83, 25.08], [0.57, 3.57, 26.07], [2.5, 3.63, 24.48], [-5.65, 7.44, 24.8]], "relaxed_positions_A": [[-1.81, 3.57, 6.71], [-1.8, 5.35, 7.66], [-3.59, 5.36, 8.59], [-1.8, 3.57, 9.32], [-0.02, 7.13, 10.29], [-3.57, 5.35, 11.29], [-1.78, 3.56, 11.89], [-1.78, 5.35, 12.9], [-3.56, 5.35, 13.94], [-1.78, 3.56, 14.44], [-3.56, 3.56, 15.48], [-3.56, 5.35, 16.52], [-1.78, 3.56, 17.02], [-1.78, 5.35, 18.06], [-3.55, 5.58, 19.08], [-1.88, 3.61, 19.7], [-3.53, 3.67, 20.88], [-3.32, 5.57, 21.72], [-1.93, 3.58, 22.5], [-1.71, 5.42, 23.31], [-3.38, 5.69, 24.41], [-1.81, 7.14, 6.71], [-1.8, 8.92, 7.66], [-3.59, 8.92, 8.59], [-1.8, 7.14, 9.32], [-3.59, 7.13, 10.29], [-3.57, 8.91, 11.29], [-1.78, 7.13, 11.89], [-5.35, 5.35, 12.9], [-3.56, 8.91, 13.94], [-1.78, 7.13, 14.44], [-3.56, 7.13, 15.48], [-3.56, 8.91, 16.52], [-1.78, 7.13, 17.02], [-5.35, 5.35, 18.06], [-3.56, 8.89, 19.11], [-1.69, 7.28, 19.78], [-3.62, 7.22, 20.58], [-3.39, 8.95, 21.78], [-1.34, 7.3, 22.63], [-5.13, 5.61, 23.41], [-3.21, 8.53, 24.38], [-5.37, 7.14, 6.71], [1.76, 1.79, 7.66], [-0.02, 1.79, 8.59], [-5.37, 7.14, 9.32], [3.54, 3.56, 10.29], [-0.0, 1.78, 11.29], [-5.34, 7.13, 11.89], [1.78, 1.78, 12.9], [0.0, 1.78, 13.94], [-5.35, 7.13, 14.44], [0.0, 0.0, 15.48], [0.0, 1.78, 16.52], [-5.35, 7.13, 17.02], [1.78, 1.78, 18.06], [0.0, 1.92, 19.04], [-5.42, 7.21, 19.59], [3.54, 3.54, 20.66], [-0.37, 1.74, 21.51], [-5.26, 7.27, 22.16], [-4.96, 8.92, 23.38], [0.07, 2.07, 24.16], [1.76, 3.57, 6.71], [1.76, 5.35, 7.66], [-0.02, 5.36, 8.59], [1.76, 3.57, 9.32], [-0.02, 3.56, 10.29], [-0.0, 5.35, 11.29], [1.78, 3.56, 11.89], [1.78, 5.35, 12.9], [0.0, 5.35, 13.94], [1.78, 3.56, 14.44], [0.0, 3.56, 15.48], [0.0, 5.35, 16.52], [1.78, 3.56, 17.02], [1.78, 5.35, 18.06], [-0.01, 5.24, 19.05], [1.84, 3.58, 19.54], [0.04, 3.55, 20.56], [0.0, 5.32, 21.63], [1.63, 3.34, 22.07], [1.76, 5.18, 23.07], [0.07, 5.13, 24.21], [0.51, 5.33, 43.69], [-1.22, 3.61, 43.68], [-0.64, 1.19, 43.2], [-0.0, 4.11, 43.34], [-3.53, 9.55, 42.83], [-5.42, 7.63, 42.86], [-3.31, 3.85, 42.55], [0.83, 3.28, 42.58], [-5.8, 6.35, 42.61], [-2.01, 6.12, 41.99], [-4.94, 5.49, 41.93], [-1.29, 5.4, 41.08], [-0.75, 1.29, 40.9], [-3.67, 7.77, 41.16], [-0.05, 5.82, 40.68], [-1.72, 4.16, 40.67], [0.11, 0.43, 40.22], [0.74, 3.37, 40.15], [-3.91, 9.91, 39.81], [-5.8, 8.01, 39.83], [-1.93, 7.7, 39.02], [-3.61, 6.03, 39.01], [-3.05, 3.58, 38.64], [-2.39, 6.49, 38.58], [1.31, 4.68, 38.15], [-0.56, 2.77, 38.17], [-5.79, 6.31, 37.85], [-1.58, 5.68, 37.83], [-1.0, 1.54, 37.77], [-4.41, 8.51, 37.16], [-0.26, 0.8, 36.89], [-3.67, 7.77, 36.28], [-3.09, 3.63, 36.22], [1.11, 2.99, 36.21], [-2.41, 8.18, 35.91], [-4.11, 6.53, 35.88], [-2.28, 2.82, 35.47], [-1.65, 5.75, 35.4], [0.82, 5.17, 35.03], [-1.05, 3.26, 35.06], [2.83, 2.94, 34.24], [1.14, 1.28, 34.21], [-5.39, 5.92, 33.87], [-4.76, 8.85, 33.79], [-1.06, 7.05, 33.36], [-2.93, 5.14, 33.39], [-1.02, 1.55, 33.06], [-3.94, 8.04, 33.05], [-3.37, 3.9, 32.99], [0.35, 3.74, 32.38], [-2.63, 3.17, 32.1], [1.09, 3.01, 31.5], [-5.46, 6.0, 31.43], [-1.25, 5.35, 31.42], [2.35, 3.42, 31.12], [0.65, 1.77, 31.09], [-4.65, 5.18, 30.7], [-4.04, 8.09, 30.59], [-1.56, 7.54, 30.24], [-3.42, 5.62, 30.3], [0.52, 5.3, 29.61], [-1.2, 3.67, 29.4], [-0.57, 1.14, 29.04], [0.06, 4.11, 29.11], [-3.55, 9.3, 28.42], [-5.35, 7.32, 28.58], [-3.43, 3.93, 28.32], [0.92, 3.27, 28.43], [-5.86, 6.14, 28.07], [-2.23, 6.14, 27.59], [-5.13, 5.43, 27.15], [-1.35, 5.32, 26.92], [-0.21, 1.16, 26.44], [-3.76, 7.51, 26.56], [-0.03, 5.68, 26.89], [-1.73, 4.11, 26.44], [0.07, 0.84, 25.08], [0.58, 3.57, 26.07], [2.5, 3.62, 24.46], [-5.67, 7.45, 24.8]], "largest_force_eV_per_A": 0.025}, "notes_on_the_results": {"warnings": ["The joined cell has rearranged, moving an atom of O in LaBO₃ by 1.5 Å, and another search could end elsewhere."]}, "run_times": ["structure search with the learned potential PET-MAD and D3 (164 atoms): 722 s on 16 vCPUs (AMD EPYC).", "r²SCAN+rVV10 potentials and edges of a bulk crystal in our DFT code, 2 runs (6 to 20 atoms): 4 to 9 s each on 16 vCPUs (AMD EPYC).", "HSE06 band edges of a bulk crystal in our DFT code, 2 runs (6 to 20 atoms): 7 to 14 s each on 16 vCPUs (AMD EPYC).", "r²SCAN+rVV10 relaxation of a slab in our DFT code, 3 runs (80 to 164 atoms): 50 to 621 s each on 16 vCPUs (AMD EPYC).", "r²SCAN+rVV10 single point of a slab in our DFT code, 3 runs (80 to 164 atoms): 36 to 122 s each on 16 vCPUs (AMD EPYC)."]}